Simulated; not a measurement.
{"formula": "TlGd(CO3)2", "space_group": "C2/c", "property": "effective masses", "method": {"name": "r²SCAN without spin–orbit coupling or phonons, as the bare bands' conductivity masses, averaged over each edge's carriers at 300 K", "program": "The DFT code and BoltzTraP2 26.3.1"}, "notes": ["A carrier's mass is the harmonic mean over directions.", "The distance to the next band is the least at one k-point, among the states within 0.1 eV of the edge.", "Spin–orbit coupling on its heavy atoms can change the masses markedly.", "The moments are held in their order, which a real crystal may have lost at 300 K. Another order, even of nearly the same energy, can halve or double a heavy mass.", "Values are capped at 50 mₑ. A heavier mass is only rough, and the interpolation's noise can make it far too light.", "Coordinates of k are in the reciprocal axes of the conventional cell.", "The remaining notes are on the crystal's structure and ground state.", "The gap in r²SCAN is typically 20 to 30% too narrow, by our tests.", "With spin–orbit coupling a gap in r²SCAN is usually too narrow, so it needn't be nearer the real one than the gap without.", "r²SCAN can choose the wrong magnetic order, or give one to a crystal that really has none."], "caution": "Some of these results are doubtful; see the notes after them.", "values": {"electron_mass_mₑ": "over 50", "electron_masses_by_direction_mₑ": {"along b": "over 50", "along a": "over 50", "normal to the ab plane": "over 50"}, "electron_density_of_states_mass_mₑ": 40, "effective_density_of_conduction_states_at_300_K_per_cm3": 6.3e+21, "conduction_bottom_at": "Γ", "distance_to_the_next_conduction_band_of_its_spin_eV": 0.0, "hole_mass_mₑ": 2.5, "hole_masses_by_direction_mₑ": {"at 11° from [101]": 1.2, "along b": 3.1, "at 2° from [10−1]": 18}, "hole_density_of_states_mass_mₑ": 4.8, "effective_density_of_valence_states_at_300_K_per_cm3": 2.6e+20, "valence_top_at": "Γ", "distance_to_the_next_valence_band_of_its_spin_eV": 0.2}, "structure": {"cell": {"a": 8.849, "b": 9.452, "c": 7.11, "beta": 111.29}, "sites": [["Tl", "4e", 0, 0.1092, 0.25], ["Gd", "4e", 0, 0.5992, 0.25], ["C", "8f", 0.2273, 0.3779, 0.2519], ["O", "8f", 0.0854, 0.3812, 0.1062], ["O", "8f", 0.1719, 0.22, 0.7342], ["O", "8f", 0.2433, 0.0211, 0.6186]], "relaxed_in": "r²SCAN", "starting_structure": "a guess, made by putting other elements into another crystal's structure, and relaxing or resizing it with learned potentials"}, "ground_state": {"method": "r²SCAN", "program": "dft", "energy_above_hull_meV_per_atom": 0, "magnetic_order": "antiferromagnetic", "kind_of_order_is_decided_in_this_method": false}, "notes_on_the_results": {"notes": ["Electrons, whose edge lies at Γ: 85 mₑ along b, 100 along a and 2900 normal to the ab plane, with a harmonic mean of 140. Their density-of-states mass, with all bands and valleys, is 39.7 mₑ. At the edge's own wavevector, the next band of its spin lies 0.02 eV higher. Among the states within 0.1 eV of the edge, that vertical distance falls to zero.", "HSE06 puts the conduction bottom at zone-boundary point k = (0.5, 0.5, 0), so the electrons' masses may differ from these.", "The conduction bottom is probably gadolinium's empty 4f level, as it chiefly was in 161 of the 162 similar crystals with such heavy electrons whose edges we analysed. The electrons' masses then depend strongly on where that level falls, and in one repeat a second code's was nearly three times as heavy.", "The remaining notes are on the crystal's structure and ground state.", "The magnetic order is undecided, since the lowest states are too close to rank with confidence."], "on_the_method": {"known_error": "We have no test on magnets or on bands as narrow as its electrons', whose masses depend strongly on the functional, and whose real carriers often hop as small polarons."}}, "run_times": {"this_property": ["r²SCAN single point with band energies, 7 runs (20 atoms, 144 k-points, spin-polarised): from 13 s (bands at 1 k-point) to 4.7 min (bands at 320 k-points) on 16 vCPUs, summing to 11 min.", "BoltzTraP2, band interpolation and Boltzmann transport (20 atoms, 22 bands, 609 irreducible k-points): 42 s on 4 vCPUs (Intel Xeon).", "Together these used 2.9 vCPU-hours."]}}